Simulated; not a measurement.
{"series": "Thermal ALD from Ru(EtCp)2 and Al(N(CH3)2)3 and then H2", "what_changes": "the film or its face", "about": "These values are gathered from the members' own records, and the series may have further members that aren't given here. A pair of members is compared in the methods that have both. The methods disagree on it if two put it in opposite orders, each by more than any stated margin, and it's otherwise too close to tell if one is within that margin. Signs are counted likewise. A percentage is null where the mean size is within the margin. Agreement between methods doesn't show that they're right.", "quantities": [{"quantity": "the width of the film's window of self-limited growth up to 400 °C, in K (25 for each temperature in it)", "methods_and_checks": ["Our own mean-field simulations of thermal ALD on one face of the film, every 25 °C from 50 to 650 °C, with rate constants from plane-wave DFT: rev-vdW-DF2's structures and vibrations, and each functional's single points. Doses are 10 Pa of the precursor for 2 s and 100 Pa of each co-reactant for 10 s. optB88-vdW is close kin to rev-vdW-DF2, and RPBE has no dispersion, which can give a molecule a false barrier to landing. The model has only the film's own surface and buries free carbon only where a quantity says so, so it can miss the decomposition that ends a real window. It assumes that by-products never return, so that an uphill cycle can run, that a dose of Si or B limits itself, and that just one layer of a compound film can react in a cycle, and mixes freely. It also assumes that H and a co-reactant's own species don't crowd the precursor's, though in DFT's layers they do. Many windows rest on that, so a note gives rev-vdW-DF2's value with shared crowding where it differs. Each cycle has its own list of steps, whose choice can change a carbon-bearing precursor's growth hundreds of times, and decide whether there is any. A full layer can jam, since a step's products need their whole size in it, which can give a false lack of growth. Growth can be very sensitive to those sizes: making one residue 7% smaller cut one cycle's a hundredfold, and giving fragments that differ only in H their own sizes, in place of one, moved some onsets by over 200 K, in several functionals alike. Growth counts as the film's where it's near its composition, the precursor doesn't go on depositing with its residues, and no one foreign solid stays favoured, with over one atom a nm² of its foreign elements on the face, through all the doses (in unlimited growth, the precursor's) of the last cycle, or of most of the last ones where they swing. One usually is after some dose, so a real film may be impure. Growth doesn't count as self-limited where a longer dose of the precursor, or of a co-reactant with Al or Zn, was found to raise the deposit steeply, to several layers. All four functionals put every checked deposition from a halide, a carbonyl or RuO4 too far uphill, by about half of its enthalpy's mean size, so a lack of growth, or etching, may be false even where they agree. This model missed our pass mark against published processes (70% of each outcome right, and temperatures within 50 K, better than guessing their median and 75% in order). So did an earlier version, whose cases guided its changes. It ran at its own doses, on flat faces, and is fitted to no case, but wasn't built blind to any. Growth counted, self-limited or not, at any temperature that the paper tried, unless one foreign solid stayed favoured. The figures are rev-vdW-DF2's. Its new cases are too few for a pass. Of 6 processes that grew the metal, it grew it in 3, but all of those are just old cases with one more dose. In 6 that grew an oxide or a nitride, it grew no metal, but nothing else either. For 7 precursors, its temperatures of decomposition were a mean 219 K from the published ones (42% of the absolute temperature; +162 K with its sign), or 120 K (23%; +40 K) if their carbon can become graphite, against 85 K for guessing their median. Many of the published ones are only upper bounds, and one is disputed. On the old cases, which are no test of the changes, it grew the metal in 19 of the 24 that did (RPBE in 4, and rev-vdW-DF2 in 2 if every adsorbate crowds every other), and wrongly in 3 of the 11 that didn't. It was off by 78 K (16%; +58 K) in 18 lowest reported temperatures of growth, against 47 K for guessing, and by 267 K (50%; +255 K) in 8 of decomposition, or 126 K (24%; +37 K) with graphite, against 86 K. Temperatures outside 50 to 650 °C count as those ends, and without graphite 9 of the 15 precursors didn't decompose below 650 °C. Most of the processes that grew the metal burn the ligands of Ru, Rh or Ir, and none confirms the model's growth from a chloride, or of a silicide or an aluminide. The model also missed our pass mark on published processes for Co, Cu, Ni, Pt, W and four nitrides, with no silicide or aluminide among them. They were listed beforehand, but the model was then changed after runs on closely related cycles, and a few weren't calculated. In rev-vdW-DF2 it grew the metal in 13 of 15 that did (7 if every adsorbate crowds every other, and 4 in RPBE), though two of those were only a Cu precursor's own decomposition. The count stayed at 13 until more of nitrogen's steps were added, which made it 14, but that came after these results had been seen, so the gain is no test. It grew the metal in just 2 of 12 more that had been set aside as poorer tests. It grew a conducting nitride in 2 of 10 that did, and only from 450 °C. Of 28 that gave an oxide, another nitride or nothing, it wrongly grew the conductor in 11 (4 with that crowding), and nothing in 14. With O₂ or O₃ as the only co-reactant, all 12 processes of Co, Cu, Ni and W really gave oxides, but it gave the metal in 7. It was off by a mean 122 K (23% of the absolute temperature; +89 K with its sign) in 11 lowest reported temperatures of growth, most of all on the nitrides, against 79 K for guessing their median. In 11 temperatures of decomposition, many only bounds and none on Cu or Ni, it was off by 264 K (51%; +264 K), or 135 K (26%; +84 K) with graphite, against 66 K. Those figures count as 650 °C the 2 that didn't grow below that, and the 7 that didn't decompose (1 with graphite)."], "members": [{"member": "RuAl(100)", "note": "Its outcome depends on steps whose tops weren't found. The precursor's carbon has no sink in the model's main runs, so any that stays shuts the face, and limits the growth by assumption. A lack of deposition by the precursor alone, or a window's upper end, is therefore no sign that it's stable. In the other limit, if its carbon can also become graphite with no barrier, which may be too easy, the precursor alone still stops up to 650 °C in rev-vdW-DF2. Other residues, or fragments that don't reach bare C, can still shut the face, so that is no sign of stability either.", "rev-vdW-DF2": 0.0, "r²SCAN+rVV10": 0.0, "optB88-vdW": 0.0, "RPBE": 0.0}, {"member": "RuAl(110)", "note": "The precursor's carbon has no sink in the model's main runs, so any that stays shuts the face, and limits the growth by assumption. A lack of deposition by the precursor alone, or a window's upper end, is therefore no sign that it's stable. In the other limit, if its carbon can also become graphite with no barrier, which may be too easy, the precursor alone first goes on depositing at 225 °C in rev-vdW-DF2. Only bare C atoms and chains become graphite, so any other fragments can jam the face, and delay that by over 100 K. At 275 to 300 °C in optB88-vdW the cycles don't settle, but swing, and their mean is given. Such swings need the model's uniform layer, and may not be real.", "rev-vdW-DF2": 0.0, "r²SCAN+rVV10": 0.0, "optB88-vdW": 0.0, "RPBE": 0.0}], "agreement": {"margin": 25.0, "all methods but RPBE": {"on_each_member's_sign": {"agree": 0, "disagree": 0, "too_close_to_tell": 2}, "on_each_pair's_order": {"agree": 0, "disagree": 0, "too_close_to_tell": 1}}, "all methods": {"on_each_member's_sign": {"agree": 0, "disagree": 0, "too_close_to_tell": 2}, "on_each_pair's_order": {"agree": 0, "disagree": 0, "too_close_to_tell": 1}}, "r²SCAN+rVV10 against rev-vdW-DF2": {"on_each_member's_sign": {"agree": 0, "disagree": 0, "too_close_to_tell": 2}, "on_each_pair's_order": {"agree": 0, "disagree": 0, "too_close_to_tell": 1}, "mean_difference": 0.0, "mean_absolute_difference_as_percent_of_the_mean_size": null, "mean_absolute_difference_in_changes_between_members_as_percent_of_their_mean_size": null}, "optB88-vdW against rev-vdW-DF2": {"on_each_member's_sign": {"agree": 0, "disagree": 0, "too_close_to_tell": 2}, "on_each_pair's_order": {"agree": 0, "disagree": 0, "too_close_to_tell": 1}, "mean_difference": 0.0, "mean_absolute_difference_as_percent_of_the_mean_size": null, "mean_absolute_difference_in_changes_between_members_as_percent_of_their_mean_size": null}, "RPBE against rev-vdW-DF2": {"on_each_member's_sign": {"agree": 0, "disagree": 0, "too_close_to_tell": 2}, "on_each_pair's_order": {"agree": 0, "disagree": 0, "too_close_to_tell": 1}, "mean_difference": 0.0, "mean_absolute_difference_as_percent_of_the_mean_size": null, "mean_absolute_difference_in_changes_between_members_as_percent_of_their_mean_size": null}}}]}